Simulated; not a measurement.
{"formula": "MoO3", "space_group": "P2_1/c", "property": "lattice thermal conductivity", "of": {"temperature_K": 300}, "method": {"name": "the phonons' Boltzmann equation with three-phonon, four-phonon and isotope scattering, and wave-like tunnelling between branches, on forces from r²SCAN", "program": "The DFT code, phono3py 4.13 and FourPhonon 1.3, with our own scripts for the force constants", "known_error": "In our test of r²SCAN near 300 K on 44 crystals that are bonded in three dimensions, it lay typically 13% above single crystals' measured values and 50% above polycrystals', and one in ten was off by a factor of 2."}, "notes": ["The conductivity is a mean over directions, for the perfect lattice as it is at 0 K, whether or not that survives to this temperature.", "The force constants were fitted to the forces in 86 randomly displaced supercells, with Born charges found by perturbation theory with r²SCAN.", "The strongest bonds set the cubic forces' share, which says little of a loosely held atom.", "The carriers' medians are weighted by the heat that each mode carries, and that of the free path needn't be the product of the other two. These medians follow whichever modes still carry the heat, so more scattering can raise them.", "Branches are counted from the lowest at each wavevector.", "The phonons' mesh has 441 wavevectors, and a listed mode's share of the heat is that of all its equivalent wavevectors together. The modes nearest Γ also stand for the longer waves that the mesh misses, so their shares, and those of the lowest frequencies, depend on the mesh.", "Tunnelling between branches is in the conductivity, and is left out of the shares of the heat and of the medians.", "The grains' walls are taken to scatter every phonon. The values by axis within one grain have the bulk crystal's tunnelling.", "An element's sites are numbered in the order in which the structure lists them.", "Wavevectors q are in the reciprocal axes of the conventional cell.", "The remaining notes are on the crystal's structure and ground state.", "A crystal with this formula and space group has been made, but this one began from another, predicted structure, and needn't have the same arrangement of atoms.", "The gap in r²SCAN is typically 20 to 30% too narrow, by our tests."], "values": {"conductivity_W_per_m_K": 5.2, "conductivity_by_axis_W_per_m_K": {"a": 4.2, "b": 3.9, "c": 7.4}, "isotopically_pure_conductivity_W_per_m_K": 5.2, "conductivity_in_100_nm_grains_W_per_m_K": 4.6, "conductivity_by_axis_within_one_100_nm_grain_W_per_m_K": {"a": 3.7, "b": 3.5, "c": 6.7}, "frequency_below_which_heat_is_carried_in_100_nm_grains_cm-1": {"50%": 111, "90%": 604}, "percent_of_heat_by_the_lowest_three_branches_in_100_nm_grains": 42, "lattice_thermal_diffusivity_mm2_per_s": 2.3, "isochoric_heat_capacity_MJ_per_m3_K": 2.21, "heat_carriers": {"median_free_path_nm": 6.3, "median_speed_km_per_s": 3.0, "median_lifetime_ps": 2.2, "percent_of_heat_capacity_that_carries_half_the_heat": 6.5}, "frequency_below_which_heat_is_carried_cm-1": {"50%": 103, "90%": 582}, "percent_of_heat_by_frequency_cm-1": {"0 to 100": 48, "100 to 200": 25, "200 to 300": 7, "300 to 400": 7, "400 to 500": 2, "500 to 600": 2, "600 to 700": 4, "over 700": 5}, "percent_of_heat_by_branch": {"1": 16, "2": 16, "3": 14, "4": 5, "5": 4, "6": 3, "7 to 48": 41}, "modes_that_carry_the_most_heat": [{"branch": 2, "at": "q = (0, 0, 1/7)", "equivalent_wavevectors": 2, "frequency_cm-1": 20, "speed_km_per_s": 3.3, "lifetime_ps": 42, "percent_of_heat": 1.4}, {"branch": 3, "at": "q = (0, 1/9, 1/7)", "equivalent_wavevectors": 4, "frequency_cm-1": 48, "speed_km_per_s": 5.8, "lifetime_ps": 7.2, "percent_of_heat": 1.3}, {"branch": 1, "at": "q = (1/7, 1/9, 0)", "equivalent_wavevectors": 4, "frequency_cm-1": 30, "speed_km_per_s": 2.9, "lifetime_ps": 22, "percent_of_heat": 1.2}, {"branch": 3, "at": "q = (1/7, 0, 0)", "equivalent_wavevectors": 2, "frequency_cm-1": 37, "speed_km_per_s": 5.0, "lifetime_ps": 11, "percent_of_heat": 1.2}, {"branch": 3, "at": "q = (0, 0, 1/7)", "equivalent_wavevectors": 2, "frequency_cm-1": 42, "speed_km_per_s": 6.3, "lifetime_ps": 9.4, "percent_of_heat": 1.2}, {"branch": 3, "at": "q = (1/7, 1/9, −1/7)", "equivalent_wavevectors": 4, "frequency_cm-1": 66, "speed_km_per_s": 5.3, "lifetime_ps": 5.7, "percent_of_heat": 0.9}, {"branch": 2, "at": "q = (1/7, 1/9, 0)", "equivalent_wavevectors": 4, "frequency_cm-1": 34, "speed_km_per_s": 3.1, "lifetime_ps": 14, "percent_of_heat": 0.9}, {"branch": 1, "at": "q = (1/7, 1/9, −1/7)", "equivalent_wavevectors": 4, "frequency_cm-1": 36, "speed_km_per_s": 3.0, "lifetime_ps": 15, "percent_of_heat": 0.8}], "heat_capacity_weighted_anharmonic_linewidth_percent_of_frequency": 2.4, "cubic_forces_at_classical_thermal_displacements_percent_of_harmonic": 14, "four_phonon_percent_of_heat_carrying_phonons_scattering": 12, "tunnelling_percent_of_conductivity": 11}, "structure": {"cell": {"a": 5.53, "b": 5.484, "c": 7.183, "beta": 91.26}, "sites": [["Mo", "4e", 0.2437, 0.1665, 0.2411], ["O", "4e", 0.0238, 0.505, 0.2846], ["O", "4e", 0.2537, 0.1884, 0.5033], ["O", "4e", 0.4597, 0.5574, 0.7151]], "relaxed_in": "r²SCAN", "starting_structure": "a guess, made by putting other elements into another crystal's structure, and relaxing or resizing it with learned potentials"}, "ground_state": {"method": "r²SCAN", "program": "dft", "energy_above_hull_meV_per_atom": 0, "magnetic_order": "none"}, "notes_on_the_results": {"notes": ["The conductivity would be 14% higher without four-phonon scattering, and 4% lower in the relaxation-time approximation.", "Our own correction for the longest sound waves, which phono3py's mesh samples poorly, gives 6% of the conductivity.", "Tunnelling isn't calculated again for the mean values without four-phonon scattering, with one isotope of each element and in grains, but is held at 0.54 W/(m K).", "By the fitted force constants, the lowest optical mode at Γ is 59 cm⁻¹, with 81% of its kinetic energy on O (49% on O3 and 25% on O1) and 19% on Mo; and the lowest mode of the waves that double the cell, at q = (0, 0, 1/2), is 55 cm⁻¹, with 58% of its kinetic energy on O (34% on O3 and 20% on O1) and 42% on Mo.", "A separate calculation of its harmonic spectrum, by frozen waves, found no imaginary mode at its own wavevectors."]}, "run_times": {"this_property": ["Drawing of randomly displaced supercells: 1 s on 4 vCPUs (AMD EPYC).", "r²SCAN single point, 60 runs: from 8 s (80 atoms, 4 k-points) to 19 s (80 atoms, 2×2×2 k-mesh) on 16 vCPUs (AMD EPYC), summing to 12 min.", "r²SCAN single point, 30 runs: from 14 s (64 atoms, 4 k-points) to 26 s (48 atoms, 2×2×2 k-mesh) on 4 vCPUs (AMD EPYC), summing to 9.4 min.", "r²SCAN DFPT permittivity and Born charges with their ground state (16 atoms, 72 k-points, further k-points of its own for the field's response): 22 s on 16 vCPUs (AMD EPYC).", "phono3py and FourPhonon, phonon Boltzmann transport with three-phonon scattering and randomly sampled four-phonon processes, after a fit of force constants to given forces (16 atoms, 441 three-phonon q-points): 4.3 min on 16 vCPUs (Intel Xeon).", "Together these used 5.0 vCPU-hours."]}}